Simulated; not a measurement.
{"subject": "The ideal tensile strength of the (10-12)[1-210] symmetric tilt boundary of Ru (hcp)", "series": ["Tensile strength of grain boundaries in Ru (hcp): symmetric tilt about [1-210]", "Tensile strength of grain boundaries in Ru (hcp): twins by 180° about the boundary's normal", "Tensile strength of the (10-12)[1-210] symmetric tilt boundary in hcp crystals"], "method": "Plane-wave PAW DFT in VASP 6.6.1 (our patched build, which its runs name), at 0 K, without vibrations or spin–orbit coupling. A periodic bicrystal is stretched along its boundaries' normal, with its width held at the bulk's and no shear strain, and its atoms are relaxed at each step. The strength is the highest normal stress on that path. r²SCAN, PBEsol and RPBE each have a path of their own, on their own lattice and with their own random shaking. The cell is too small for a crack or a dislocation to start locally, so this is an ideal strength, far above a real one. The cell has 32 sites, is 2.7 Å across at its narrowest, and has two equivalent boundaries about 13 Å apart. Their starting form was proposed by a search on potentials, relaxed by DFT in our DFT code, and scaled to VASP's lattice. Strains count from that clean cell's height. The steps are of 3% strain, until the stress has fallen by a fifth, or for three steps after its highest. Two more, of 1.5% and 0.75%, then start from the highest point so far. Each step's start is shaken by 0.02 Å, and relaxed without symmetry, by an optimiser of ours, to 0.008 eV/Å, or until its stress is 30% under the highest. So a stress that is marked as not fully relaxed shows only where we stopped, and might have fallen to nothing. No test for saddles follows, and the highest point usually lies slightly past an instability. The perfect crystal is stretched along the same direction, but unshaken and in its smallest cell, so no slip or longer wave can lower its strength. The datasets are Ru_pv, the cutoff is 450 eV, and the Gaussian smearing is 0.15 eV. The bicrystal's mesh is 11×5×1. Stresses are corrected for the basis's own (Pulay) stress, which was found from the bulk's energies, and is +0.2 GPa in r²SCAN. The k-points that are listed for the lattice's runs are counted before the crystal's symmetry reduced them. The paths have no spin. r²SCAN's highest point is also solved from a start with parallel moments on its transition metals, though a rough first run in PBEsol can remove weak ones.", "known_errors": "In our tests, other shaking and a finer k-mesh changed 15 strengths of six boundaries by a median 2%, but one by over 10% (Cu with Bi), and moved Cu's stresses before the peak by up to 9% of its strength, and Al's by about 5%. Merely rerunning an Ir boundary that rearranges changed its strength by up to 12%. Doubling the cell's narrow side lowered the strength of Mo's Σ5 (310) by 11%, and made the Σ3 (111) of Mo and W give way sooner too, but didn't change that of NiAl's Σ5 (310). A second code, our DFT code, with the unstretched cell's height and shear relaxed, gave seven r²SCAN strengths from 5% lower to 0.5% higher. ", "lab_check": "Ideal strengths of grain boundaries have no lab check, as real ones fail from flaws at far lower stresses.", "the_perfect_crystal": {"strain_percent_and_stress_GPa": {"r²SCAN": [[0.0, 0.0], [3.0, 16.4], [6.0, 28.7], [9.0, 36.7], [12.0, 40.6], [13.5, 40.9], [14.25, 40.7], [15.0, 40.3], [18.0, 38.5], [21.0, 37.7]], "PBEsol": [[0.0, -0.2], [3.0, 16.9], [6.0, 29.6], [9.0, 38.1], [12.0, 42.4], [13.5, 42.8], [14.25, 42.6], [15.0, 42.2], [18.0, 40.5], [21.0, 39.8]], "RPBE": [[0.0, -0.1], [3.0, 14.5], [6.0, 25.2], [9.0, 32.2], [12.0, 35.5], [13.5, 35.6], [14.25, 35.4], [15.0, 35.1], [18.0, 33.5], [21.0, 32.8]]}, "strength_GPa": {"r²SCAN": 40.9, "PBEsol": 42.8, "RPBE": 35.6}, "r²SCAN_at_the_highest_stress": {"mean_sideways_stress_GPa": 21.0, "shear_stress_on_the_plane_GPa": 0.2}}, "the_boundary": {"strain_percent_and_stress_GPa": {"r²SCAN": [[0.0, 0.0], [3.0, 14.0], [6.0, 24.5], [9.0, 32.1], [12.0, 36.7], [12.75, 37.2], [13.5, 22.0, "not fully relaxed"], [15.0, 25.6, "not fully relaxed"]], "PBEsol": [[0.0, 0.1], [3.0, 14.7], [6.0, 25.7], [9.0, 33.7], [12.0, 38.9], [15.0, 40.5], [15.75, 40.6], [16.5, 27.4, "not fully relaxed"], [18.0, 28.0, "not fully relaxed"]], "RPBE": [[0.0, -0.1], [3.0, 12.3], [6.0, 21.5], [9.0, 28.3], [12.0, 32.3], [15.0, 33.2], [16.5, 33.4], [17.25, 33.4], [18.0, 20.8, "not fully relaxed"]]}, "strength_GPa": {"r²SCAN": 37.2, "PBEsol": 40.6, "RPBE": 33.4}, "r²SCAN_at_the_highest_stress": {"mean_sideways_stress_GPa": 18.8, "shear_stress_on_the_plane_GPa": 0.0}, "r²SCAN_structures": {"most_stretched_bond": {"atoms": "Ru–Ru", "length_A": {"at_0_percent": 2.94, "at_the_highest_stress": 3.57}, "its_nearer_atom_from_a_boundary_A": 0.0}, "roomiest_hole": {"at_0_percent": {"radius_to_the_nearest_nucleus_A": 1.9, "that_atom's_first_distance_from_a_boundary_A": 5}, "at_the_highest_stress": {"radius_to_the_nearest_nucleus_A": 1.9, "that_atom's_first_distance_from_a_boundary_A": 1}, "at_15_percent_not_fully_relaxed": {"radius_to_the_nearest_nucleus_A": 2.8, "that_atom's_first_distance_from_a_boundary_A": 0}}, "largest_sideways_slip_between_neighbours_A": {"at_the_highest_stress": 0.2, "at_15_percent_not_fully_relaxed": 1.1}}}, "result": {"strength_GPa": {"r²SCAN": 37.2, "PBEsol": 40.6, "RPBE": 33.4}, "change_from_the_perfect_crystal_percent": {"r²SCAN": -9.0, "PBEsol": -5.1, "RPBE": -6.0}, "agreement": "The methods span 18% of the highest strength. In r²SCAN, PBEsol and RPBE it's within 10% of the perfect crystal, which is too close to tell."}, "structure": {"about": "The bicrystal at its highest stress, relaxed in r²SCAN, in Cartesian Å. Its boundaries began near 0.5 and 0.0 of its height.", "cell": [[2.708, 0.0, 0.0], [0.0, 6.342, 0.0], [0.0, 0.0, 28.668]], "atoms": ["Ru 0.01 3.74 0.00", "Ru 0.01 1.10 0.04", "Ru 1.36 5.66 1.43", "Ru 1.36 3.01 2.29", "Ru 0.01 0.95 3.49", "Ru 0.01 4.69 3.85", "Ru 1.36 2.72 5.11", "Ru 1.36 0.14 5.73", "Ru 0.01 4.47 6.93", "Ru 0.01 1.87 7.38", "Ru 1.36 6.20 8.58", "Ru 1.36 3.62 9.21", "Ru 0.01 1.65 10.47", "Ru 0.01 5.40 10.81", "Ru 1.36 3.34 12.02", "Ru 1.36 0.68 12.91", "Ru 0.00 2.61 14.32", "Ru 0.00 5.25 14.32", "Ru 1.36 0.68 15.73", "Ru 1.36 3.34 16.62", "Ru 0.00 5.40 17.83", "Ru 0.00 1.66 18.18", "Ru 1.36 3.63 19.43", "Ru 1.36 6.21 20.06", "Ru 0.00 1.88 21.27", "Ru 0.01 4.48 21.71", "Ru 1.36 0.15 22.91", "Ru 1.36 2.74 23.55", "Ru 0.01 4.70 24.81", "Ru 0.01 0.96 25.14", "Ru 1.36 3.02 26.36", "Ru 1.36 5.68 27.28"]}, "run_times": ["r²SCAN stresses of the perfect crystal, for its lattice, in VASP (2 atoms): 288 s on 16 vCPUs (Intel Xeon).", "PBEsol stresses of the perfect crystal, for its lattice, in VASP (2 atoms): 102 s on 16 vCPUs (Intel Xeon).", "RPBE stresses of the perfect crystal, for its lattice, in VASP (2 atoms): 102 s on 16 vCPUs (Intel Xeon).", "r²SCAN relaxation in VASP, 8 runs (32 atoms): 1,014 to 4,210 s each on 32 vCPUs (AMD EPYC, Intel Xeon).", "r²SCAN single point from other starting moments in VASP (32 atoms): 1,261 s on 32 vCPUs (AMD EPYC).", "PBEsol relaxation in VASP, 9 runs (32 atoms): 400 to 2,647 s each on 32 vCPUs (AMD EPYC, Intel Xeon).", "RPBE relaxation in VASP, 9 runs (32 atoms): 607 to 3,722 s each on 32 vCPUs (AMD EPYC, Intel Xeon).", "r²SCAN relaxation in VASP, 10 runs (2 atoms): 154 to 551 s each on 16 vCPUs (AMD EPYC, Intel Xeon).", "r²SCAN single point from other starting moments in VASP (2 atoms): 393 s on 16 vCPUs (Intel Xeon).", "PBEsol relaxation in VASP, 10 runs (2 atoms): 47 to 116 s each on 16 vCPUs (AMD EPYC, Intel Xeon).", "RPBE relaxation in VASP, 10 runs (2 atoms): 68 to 119 s each on 16 vCPUs (AMD EPYC, Intel Xeon)."]}